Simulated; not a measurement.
{"material": "Fddd TiSi₂(111) on Fm-3m NiO(100)", "family": "metals on semiconductors and insulators", "design": {"substrate": "NiO", "film": "TiSi2", "fit": 1}, "method": "One abrupt interface between two stoichiometric slabs in vacuum, at 0 K, with the film strained to the substrate. Indices are on the axes of each space group's standard setting. Each crystal was relaxed beforehand in r²SCAN+rVV10 in VASP. The learned potential PET-MAD ranked its faces and endings, and with D3 chose the arrangement, and but for magnetic metals and some other magnets set the film's thinning and inner displacements and each slab's far face, which DFT holds as they are. r²SCAN+rVV10 in our DFT code (PAW, 480 eV, dipole correction) relaxed up to 6 Å on each side of the interface, and the same atoms of each slab alone, for up to three pairs of endings. The values are those of the pair with the highest work of separation less the cost of its two cuts, which is the potential's less what the bare slabs gain in DFT. Band edges are those of the unstrained bulk crystals in HSE06, plus any spin–orbit shift from r²SCAN in VASP, lined up by the atoms' potentials in each slab's middle, and followed to the interface along any field there.", "check_against_measurements": {"summary": "The barriers were compared with published measurements on 249 pairs, whatever face was measured and with a pair's two barriers related by its measured gap, and were 0.45 eV off for electrons and 0.53 for holes (root mean square), with the largest misses on wide gaps. Their differences between two substrates under one metal beat predicting none, though for electrons only narrowly without the gaps of over 5 eV, but those between two metals on one substrate didn't: they were 0.44 eV off against 0.38, though 70% of those measured at 0.2 eV or more had the right sign. The works were compared with those of 62 pairs, mostly from liquid drops on ceramics or glass and then raised by 28% (the median by which the solid metals' calculated surface energies exceed their liquids' measured surface tensions), and were 0.76 J/m² too high on average, most of all on nitrides, SiC and diamond, and their differences were worse than predicting none (1.04 against 0.54 J/m²). The dipole is unchecked. Where two metals' barriers were calculated to differ by 0.65 eV or more, the measured difference was typically a third of that, so a ranking of metals is the calculation's, and may not hold in real contacts. The 25 electron barriers that were calculated at 0.6 eV or less, with 1.5 eV or more for holes, were 0.5 eV too low on average. About a fifth of the library was added after this comparison: most of its magnets, ordered alloys and semimetals, every crystal of over 24 atoms, and those with Pr, Nd or a noble gas. Eleven electron barriers with those metals, seven of them Cr's, were then 0.77 eV off, or 0.43 without Cr on BN, which was 2.2 eV too low. Three more were stopped unfinished.", "properties": {"electron barrier": {"bar": "missed, with an error in a change of substrate of 0.63 eV, against a bar of 0.40 and 1.31 for predicting no change", "least_change_taken_as_resolved": "0.65 eV"}, "hole barrier": {"bar": "missed, with an error in a change of substrate of 0.80 eV, against a bar of 0.40 and 1.71 for predicting no change", "least_change_taken_as_resolved": "0.8 eV"}}, "failed": {"a barrier's change between two metals on one substrate": "an error of 0.44 eV, against a bar of 0.40 and 0.38 for predicting no change", "work of separation": "an error in a change of 1.04 J/m², against a bar of 0.45 and 0.54 for predicting no change"}}, "known_limit": "Against measurements of liquid metals on crystals with a gap, this method's works of separation did worse than predicting no change. They are those of ideal, clean faces, and can be many times the measured ones, above all on diamond, SiC and nitrides. Our DFT code often warns that a k-mesh, which is shifted off Γ, lacks the crystal's symmetry. For 107 bulk crystals with that warning, the HSE06 gaps were within 0.1 eV of VASP's. Its effect on the slabs is untested.", "warnings": ["HSE06 can miss a magnet's gap by over 1 eV. It makes those of iron(III)'s and chromium(III)'s oxides too wide, and those of manganese(II)'s compounds too narrow.", "Nothing tests how far the two crystals would react in time, or whether this interface could be grown. Other faces, endings or oxygen contents can give very different values."], "caution": "Some of these results are doubtful; see the notes after them.", "substrate": {"formula": "NiO", "space_group": "Fm-3m", "lattice_lengths_A": [4.149, 4.149, 4.149], "face": "(100)", "cells_in_the_ending": 1, "outer_planes_before_relaxing": "Ni₂O₂, Ni₂O₂ at 2.1 Å", "on_the_relaxed_bare_face": "each element's outermost atom lies at a depth of 0.0 Å for O and 0.0 Å for Ni", "space_group_note": "The group is that without the spins. The cell was relaxed in a magnetic order of lower symmetry.", "hse06_gap_eV": 4.63, "r2scan_rvv10_gap_without_spin_orbit_coupling_eV": 2.4, "spin_orbit_coupling_included": false, "bare_ionisation_energy_eV": 6.06, "bare_electron_affinity_eV": 1.43}, "film": {"formula": "TiSi2", "space_group": "Fddd", "lattice_lengths_A": [4.777, 8.226, 8.508], "face": "(111)", "cells_in_the_ending": 1, "outer_planes_before_relaxing": "Si, Si at 0.9 Å, Ti at 1.3 Å, Ti at 2.2 Å (the cut goes through a plane of Si₂, and leaves it partly filled, with Si)", "on_the_relaxed_bare_face": "each element's outermost atom lies at a depth of 0.0 Å for Si and 0.9 Å for Ti", "note": "The lattice lengths are the unstrained crystal's, and the bare levels the strained film's.", "bare_work_function_eV": 4.55}, "fit": "3 cells of TiSi₂(111) on 4 of NiO(100), with [01-1] along [011], in 68.9 Å² and 216 atoms; the film is strained by +3.2% and −1.2% in the plane and +0.0% along its normal", "values": {"electron_barrier_eV": 2.34, "hole_barrier_eV": 2.29, "work_of_separation_J_per_m2": 1.35, "shortest_distance_across_A": 1.77, "interface_dipole_eV": 0.78}, "standard_errors": {}, "definitions": {"electron_barrier_eV": "The substrate's conduction edge less the Fermi level.", "hole_barrier_eV": "The Fermi level less the substrate's valence edge.", "work_of_separation_J_per_m2": "The energy to part the interface into two relaxed slabs, with the film still strained.", "shortest_distance_across_A": "The shortest distance between an atom of the substrate and one of the film.", "interface_dipole_eV": "How far joining raises the film's levels against the substrate's, from where a common vacuum level puts them."}, "search": ["the learned potential PET-MAD, with D3's dispersion, relaxed 32 placings, and has a work of separation of 0.77 J/m² for this one", "NiO ends, before relaxing and in one cell of its face, in Ni₂O₂, Ni₂O₂ at 2.1 Å", "TiSi₂ ends, before relaxing and in one cell of its face, in Si, Si at 0.9 Å, Ti at 1.3 Å, Ti at 2.2 Å (the cut goes through a plane of Si₂, and leaves it partly filled, with Si)", "the potential has no spin, and was given Mg in place of Ni"], "other_endings": [], "bonding": "shortest distance across 1.77 Å (Si–O, the film's atom first); contacts within 1.17 times their covalent radii and 0.7 Å of both atoms' shortest: Si–O 4.4 per nm² at 1.77–1.80 Å, Si–Ni 4.4 per nm² at 2.37–2.67 Å, Ti–Ni 4.4 per nm² at 2.91–3.00 Å", "magnetism": ["bulk NiO is antiferromagnetic, with 1.6 µB on Ni, which came lowest from 3 collinear starts in VASP's r²SCAN before it was relaxed, by 170 meV for each magnetic atom; longer and non-collinear orders weren't tried, and the real crystal's may differ", "in our DFT code's spheres, which differ from VASP's, its magnetic atoms nearest the interface have 1.4 to 1.5 µB on Ni, against 1.6 µB on Ni at the bare face; inside the slab they have 1.6 µB on Ni", "NiO's cells are counted as magnetic ones, and its slab's moments needn't cancel", "with spins started as in the bulk, the joined cell has −0.1 µB, and its parts 0.0"], "moments_of_the_structures_atoms_bohr_magnetons": [1.56, 0.06, -1.56, -0.06, 1.58, -0.03, -1.58, 0.03, 1.56, -0.0, -1.56, -0.0, 1.57, -0.0, -1.57, 0.0, 1.57, 0.0, -1.57, 0.0, 1.57, 0.0, -1.57, 0.0, 1.56, -0.01, -1.57, -0.02, 1.56, -0.01, -1.57, -0.03, 1.43, -0.02, -1.49, 0.07, 1.56, 0.06, -1.56, -0.06, 1.58, -0.03, -1.58, 0.03, 1.56, -0.0, -1.56, 0.0, 1.57, -0.0, -1.57, 0.0, 1.57, -0.0, -1.57, -0.0, 1.57, -0.0, -1.57, 0.0, 1.57, 0.02, -1.57, 0.01, 1.57, 0.0, -1.55, 0.01, 1.45, -0.04, -1.35, 0.03, 1.56, 0.06, -1.56, -0.06, 1.58, -0.03, -1.58, 0.03, 1.56, -0.0, -1.56, 0.0, 1.57, -0.0, -1.57, 0.0, 1.57, -0.0, -1.57, 0.0, 1.57, 0.0, -1.57, -0.0, 1.56, -0.01, -1.57, 0.01, 1.55, 0.0, -1.56, -0.01, 1.43, -0.09, -1.47, 0.05, 1.56, 0.06, -1.56, -0.06, 1.58, -0.03, -1.58, 0.03, 1.56, -0.0, -1.56, 0.0, 1.57, -0.0, -1.57, 0.0, 1.57, -0.0, -1.57, -0.0, 1.57, -0.0, -1.57, -0.0, 1.57, 0.01, -1.57, 0.01, 1.57, 0.02, -1.56, 0.01, 1.36, -0.05, -1.44, 0.02, -0.0, -0.0, -0.0, 0.01, -0.0, -0.0, -0.0, -0.0, 0.01, -0.01, 0.0, -0.0, 0.0, 0.0, 0.02, 0.02, 0.0, -0.0, 0.0, 0.01, 0.02, 0.12, -0.02, 0.01, -0.0, 0.0, -0.0, -0.0, 0.0, 0.0, -0.0, 0.0, -0.0, 0.0, -0.0, -0.0, 0.0, -0.0, -0.01, 0.01, -0.0, 0.0, 0.01, 0.0, -0.04, -0.03, -0.0, -0.01, 0.0, 0.0, 0.01, -0.0, -0.0, -0.0, 0.0, 0.0, -0.0, 0.0, 0.0, 0.0, 0.0, 0.0, -0.01, -0.01, 0.0, 0.0, -0.0, 0.0, 0.01, -0.09, 0.0, -0.0], "structure": {"cell_A": [[-5.873, 0.0, 0.0], [-2.936, -11.725, 0.0], [0.0, 0.0, 48.0]], "symbols": "Ni O Ni O Ni O Ni O Ni O Ni O Ni O Ni O Ni O Ni O Ni O Ni O Ni O Ni O Ni O Ni O Ni O Ni O Ni O Ni O Ni O Ni O Ni O Ni O Ni O Ni O Ni O Ni O Ni O Ni O Ni O Ni O Ni O Ni O Ni O Ni O Ni O Ni O Ni O Ni O Ni O Ni O Ni O Ni O Ni O Ni O Ni O Ni O Ni O Ni O Ni O Ni O Ni O Ni O Ni O Ni O Ni O Ni O Ni O Ni O Ni O Ni O Ni O Ni O Ni O Ni O Ni O Ni O Ni O Ni O Ni O Ni O Si Si Ti Ti Si Si Si Si Ti Ti Si Si Si Si Ti Ti Si Si Si Si Ti Ti Si Si Si Si Ti Ti Si Si Si Si Ti Ti Si Si Si Si Ti Ti Si Si Si Si Ti Ti Si Si Si Si Ti Ti Si Si Si Si Ti Ti Si Si Si Si Ti Ti Si Si Si Si Ti Ti Si Si", "substrate_atoms": 144, "positions_from_the_learned_potential_A": [[-5.88, -0.02, 7.46], [-4.41, -4.42, 7.45], [-5.88, -2.96, 7.46], [-4.41, -1.49, 7.45], [-4.41, -4.42, 9.56], [-5.88, -2.96, 9.58], [-4.41, -1.49, 9.56], [-5.87, -0.02, 9.58], [-5.87, -2.96, 11.66], [-4.41, -1.49, 11.68], [-5.87, -0.02, 11.66], [-4.41, -4.42, 11.68], [-4.4, -1.49, 13.77], [-5.87, -0.03, 13.77], [-4.4, -4.42, 13.77], [-5.87, -2.96, 13.77], [-5.87, -0.02, 15.85], [-4.4, -4.42, 15.85], [-5.87, -2.95, 15.85], [-4.4, -1.49, 15.85], [-4.4, -4.41, 17.92], [-5.87, -2.95, 17.92], [-4.4, -1.48, 17.92], [-5.87, -0.02, 17.92], [-5.87, -2.94, 20.04], [-4.4, -1.49, 20.01], [-5.87, -0.01, 20.04], [-4.4, -4.41, 20.01], [-4.4, -1.48, 22.15], [-5.87, -0.02, 22.1], [-4.4, -4.41, 22.09], [-5.85, -2.97, 22.14], [-5.91, -5.93, 24.32], [-4.35, -4.42, 24.55], [-5.91, -2.89, 24.33], [-4.4, -1.49, 24.19], [-2.94, -0.02, 7.46], [-1.47, -4.42, 7.45], [-2.94, -2.96, 7.46], [-1.47, -1.49, 7.45], [-1.47, -4.42, 9.56], [-2.94, -2.96, 9.58], [-1.47, -1.49, 9.56], [-2.94, -0.02, 9.58], [-2.94, -2.96, 11.66], [-1.47, -1.49, 11.68], [-2.94, -0.02, 11.66], [-1.47, -4.42, 11.68], [-1.47, -1.49, 13.77], [-2.94, -0.03, 13.77], [-1.47, -4.42, 13.77], [-2.94, -2.96, 13.77], [-2.94, -0.02, 15.85], [-1.47, -4.42, 15.85], [-2.94, -2.95, 15.85], [-1.47, -1.49, 15.85], [-1.47, -4.41, 17.92], [-2.94, -2.95, 17.92], [-1.47, -1.48, 17.92], [-2.94, -0.02, 17.92], [-2.93, -2.94, 20.04], [-1.47, -1.49, 20.02], [-2.94, -0.01, 20.04], [-1.47, -4.41, 20.02], [-1.47, -1.47, 22.14], [-2.94, -0.02, 22.1], [-1.46, -4.41, 22.16], [-2.94, -2.97, 22.14], [-2.89, -5.94, 24.26], [-1.45, -4.42, 24.21], [-2.89, -2.89, 24.3], [-1.46, -1.47, 24.19], [-5.88, -5.89, 7.46], [-4.41, -10.28, 7.45], [-5.88, -8.82, 7.46], [-4.41, -7.35, 7.45], [-4.41, -10.28, 9.56], [-5.88, -8.82, 9.58], [-4.41, -7.35, 9.56], [-5.87, -5.89, 9.58], [-5.87, -8.82, 11.66], [-4.41, -7.35, 11.68], [-5.87, -5.89, 11.66], [-4.41, -10.28, 11.68], [-4.4, -7.35, 13.77], [-5.87, -5.89, 13.77], [-4.4, -10.28, 13.77], [-5.87, -8.82, 13.77], [-5.87, -5.88, 15.85], [-4.4, -10.28, 15.85], [-5.87, -8.81, 15.85], [-4.4, -7.35, 15.85], [-4.4, -10.27, 17.92], [-5.87, -8.81, 17.92], [-4.4, -7.34, 17.92], [-5.87, -5.88, 17.92], [-5.87, -8.81, 20.03], [-4.4, -7.34, 20.01], [-5.87, -5.88, 20.04], [-4.41, -10.28, 20.0], [-4.41, -7.35, 22.14], [-5.85, -5.86, 22.14], [-4.41, -10.28, 22.13], [-5.88, -8.8, 22.09], [-5.89, -11.72, 24.3], [-4.42, -10.26, 24.17], [-5.86, -8.83, 24.25], [-4.41, -7.33, 24.2], [-2.94, -5.89, 7.46], [-7.34, -10.28, 7.45], [-2.94, -8.82, 7.46], [-7.34, -7.35, 7.45], [-7.34, -10.28, 9.56], [-2.94, -8.82, 9.58], [-7.34, -7.35, 9.56], [-2.94, -5.89, 9.58], [-2.94, -8.82, 11.66], [-7.34, -7.35, 11.68], [-2.94, -5.89, 11.66], [-7.34, -10.28, 11.68], [-7.34, -7.35, 13.77], [-2.94, -5.89, 13.77], [-7.34, -10.28, 13.77], [-2.94, -8.82, 13.77], [-2.94, -5.88, 15.85], [-7.34, -10.28, 15.85], [-2.94, -8.81, 15.85], [-7.34, -7.35, 15.85], [-7.34, -10.27, 17.92], [-2.94, -8.81, 17.92], [-7.34, -7.34, 17.92], [-2.94, -5.88, 17.92], [-2.94, -8.81, 20.04], [-7.34, -7.33, 20.01], [-2.93, -5.88, 20.03], [-7.34, -10.27, 20.0], [-7.34, -7.36, 22.13], [-2.95, -5.86, 22.13], [-7.34, -10.28, 22.14], [-2.94, -8.8, 22.09], [-8.8, -11.72, 24.26], [-7.35, -10.27, 24.19], [-2.95, -8.83, 24.29], [-7.35, -7.36, 24.17], [-6.36, -2.78, 40.55], [-4.02, -10.72, 40.01], [-5.1, -0.6, 39.66], [-2.24, -1.3, 38.86], [-6.1, -10.63, 38.23], [-3.21, -11.41, 37.53], [-4.25, -1.29, 37.24], [-1.4, -2.05, 36.27], [-5.23, -11.42, 35.96], [-5.3, -0.43, 35.06], [-3.32, -1.99, 34.74], [-6.27, -10.56, 33.82], [-1.44, -0.46, 33.52], [-4.38, -1.22, 32.59], [-2.4, -2.78, 32.27], [-5.4, -11.34, 31.37], [-0.43, -1.17, 31.07], [-3.45, -1.92, 30.1], [-7.44, -11.35, 29.82], [-1.61, -0.41, 29.13], [-5.45, -9.74, 28.47], [-2.6, -2.68, 27.71], [-3.6, -0.33, 27.36], [-1.27, -0.49, 26.84], [-6.36, -10.6, 40.55], [-6.96, -6.81, 40.01], [-5.1, -8.42, 39.66], [-8.11, -9.11, 38.86], [-3.17, -6.72, 38.23], [-6.15, -7.5, 37.53], [-4.25, -9.11, 37.24], [-7.28, -9.87, 36.27], [-2.3, -7.51, 35.96], [-5.3, -8.25, 35.06], [-3.32, -9.8, 34.74], [-3.33, -6.66, 33.82], [-7.31, -8.28, 33.52], [-4.38, -9.04, 32.59], [-8.28, -10.6, 32.27], [-2.46, -7.43, 31.37], [-6.3, -8.98, 31.07], [-3.45, -9.73, 30.09], [-4.49, -7.44, 29.83], [-7.47, -8.23, 29.13], [-2.49, -5.82, 28.42], [-8.39, -10.42, 27.66], [-3.61, -8.13, 27.35], [-7.17, -8.1, 26.84], [-3.42, -6.69, 40.55], [-4.02, -2.9, 40.01], [-2.17, -4.51, 39.66], [-5.18, -5.2, 38.86], [-6.1, -2.82, 38.23], [-3.21, -3.6, 37.53], [-1.31, -5.2, 37.24], [-4.34, -5.96, 36.27], [-5.23, -3.6, 35.96], [-2.37, -4.34, 35.06], [-6.26, -5.89, 34.74], [-6.27, -2.75, 33.82], [-4.37, -4.37, 33.52], [-1.45, -5.13, 32.59], [-5.34, -6.69, 32.27], [-5.39, -3.53, 31.36], [-3.38, -5.07, 31.04], [-6.37, -5.8, 30.09], [-1.55, -3.53, 29.83], [-4.51, -4.27, 29.0], [-5.46, -1.91, 28.48], [-5.43, -6.48, 27.71], [-6.49, -4.2, 27.34], [-4.26, -4.33, 26.43]], "relaxed_positions_A": [[-5.88, -0.02, 7.46], [-4.41, -4.42, 7.45], [-5.88, -2.96, 7.46], [-4.41, -1.49, 7.45], [-4.41, -4.42, 9.56], [-5.88, -2.96, 9.58], [-4.41, -1.49, 9.56], [-5.87, -0.02, 9.58], [-5.87, -2.96, 11.66], [-4.41, -1.49, 11.68], [-5.87, -0.02, 11.66], [-4.41, -4.42, 11.68], [-4.4, -1.49, 13.77], [-5.87, -0.03, 13.77], [-4.4, -4.42, 13.77], [-5.87, -2.96, 13.77], [-5.87, -0.02, 15.85], [-4.4, -4.42, 15.85], [-5.87, -2.95, 15.85], [-4.4, -1.49, 15.85], [-4.4, -4.41, 17.92], [-5.87, -2.95, 17.92], [-4.4, -1.48, 17.92], [-5.87, -0.02, 17.92], [-5.87, -2.93, 20.02], [-4.41, -1.47, 20.0], [-5.87, -0.0, 20.01], [-4.41, -4.4, 20.02], [-4.4, -1.45, 22.11], [-5.88, 0.0, 22.07], [-4.4, -4.37, 22.07], [-5.87, -2.92, 22.13], [-5.89, -5.86, 24.25], [-4.39, -4.39, 24.26], [-5.88, -2.91, 24.24], [-4.41, -1.46, 24.11], [-2.94, -0.02, 7.46], [-1.47, -4.42, 7.45], [-2.94, -2.96, 7.46], [-1.47, -1.49, 7.45], [-1.47, -4.42, 9.56], [-2.94, -2.96, 9.58], [-1.47, -1.49, 9.56], [-2.94, -0.02, 9.58], [-2.94, -2.96, 11.66], [-1.47, -1.49, 11.68], [-2.94, -0.02, 11.66], [-1.47, -4.42, 11.68], [-1.47, -1.49, 13.77], [-2.94, -0.03, 13.77], [-1.47, -4.42, 13.77], [-2.94, -2.96, 13.77], [-2.94, -0.02, 15.85], [-1.47, -4.42, 15.85], [-2.94, -2.95, 15.85], [-1.47, -1.49, 15.85], [-1.47, -4.41, 17.92], [-2.94, -2.95, 17.92], [-1.47, -1.48, 17.92], [-2.94, -0.02, 17.92], [-2.93, -2.93, 20.02], [-1.47, -1.47, 20.01], [-2.94, -0.0, 20.01], [-1.47, -4.4, 20.01], [-1.47, -1.44, 22.09], [-2.93, 0.0, 22.1], [-1.47, -4.38, 22.11], [-2.93, -2.91, 22.1], [-2.95, -5.86, 24.2], [-1.48, -4.38, 24.12], [-2.92, -2.89, 24.29], [-1.43, -1.42, 24.31], [-5.88, -5.89, 7.46], [-4.41, -10.28, 7.45], [-5.88, -8.82, 7.46], [-4.41, -7.35, 7.45], [-4.41, -10.28, 9.56], [-5.88, -8.82, 9.58], [-4.41, -7.35, 9.56], [-5.87, -5.89, 9.58], [-5.87, -8.82, 11.66], [-4.41, -7.35, 11.68], [-5.87, -5.89, 11.66], [-4.41, -10.28, 11.68], [-4.4, -7.35, 13.77], [-5.87, -5.89, 13.77], [-4.4, -10.28, 13.77], [-5.87, -8.82, 13.77], [-5.87, -5.88, 15.85], [-4.4, -10.28, 15.85], [-5.87, -8.81, 15.85], [-4.4, -7.35, 15.85], [-4.4, -10.27, 17.92], [-5.87, -8.81, 17.92], [-4.4, -7.34, 17.92], [-5.87, -5.88, 17.92], [-5.87, -8.8, 20.01], [-4.41, -7.32, 20.0], [-5.87, -5.86, 20.01], [-4.41, -10.26, 20.0], [-4.41, -7.32, 22.09], [-5.88, -5.84, 22.11], [-4.41, -10.25, 22.08], [-5.9, -8.77, 22.09], [-5.95, -11.66, 24.27], [-4.44, -10.25, 24.07], [-5.83, -8.82, 24.21], [-4.43, -7.3, 24.1], [-2.94, -5.89, 7.46], [-7.34, -10.28, 7.45], [-2.94, -8.82, 7.46], [-7.34, -7.35, 7.45], [-7.34, -10.28, 9.56], [-2.94, -8.82, 9.58], [-7.34, -7.35, 9.56], [-2.94, -5.89, 9.58], [-2.94, -8.82, 11.66], [-7.34, -7.35, 11.68], [-2.94, -5.89, 11.66], [-7.34, -10.28, 11.68], [-7.34, -7.35, 13.77], [-2.94, -5.89, 13.77], [-7.34, -10.28, 13.77], [-2.94, -8.82, 13.77], [-2.94, -5.88, 15.85], [-7.34, -10.28, 15.85], [-2.94, -8.81, 15.85], [-7.34, -7.35, 15.85], [-7.34, -10.27, 17.92], [-2.94, -8.81, 17.92], [-7.34, -7.34, 17.92], [-2.94, -5.88, 17.92], [-2.94, -8.8, 20.01], [-7.34, -7.33, 20.01], [-2.94, -5.86, 20.01], [-7.34, -10.26, 20.0], [-7.35, -7.32, 22.06], [-2.94, -5.84, 22.11], [-7.35, -10.24, 22.08], [-2.94, -8.77, 22.09], [-8.76, -11.62, 24.23], [-7.35, -10.2, 24.09], [-3.02, -8.84, 24.28], [-7.4, -7.31, 24.22], [-6.37, -2.82, 40.02], [-4.03, -10.76, 39.48], [-5.11, -0.64, 39.13], [-2.25, -1.33, 38.33], [-6.11, -10.67, 37.7], [-3.21, -11.45, 37.0], [-4.25, -1.33, 36.71], [-1.41, -2.08, 35.74], [-5.24, -11.45, 35.43], [-5.31, -0.46, 34.53], [-3.33, -2.02, 34.21], [-6.28, -10.6, 33.29], [-1.44, -0.5, 32.99], [-4.39, -1.26, 32.06], [-2.41, -2.82, 31.74], [-5.4, -11.38, 30.82], [-0.47, -1.22, 30.52], [-3.46, -1.93, 29.57], [-7.43, -11.36, 29.25], [-1.53, -0.38, 28.44], [-5.44, -9.79, 27.94], [-2.55, -2.76, 27.18], [-3.45, -0.37, 26.81], [-1.21, -0.83, 26.0], [-6.37, -10.64, 40.02], [-6.96, -6.85, 39.48], [-5.11, -8.45, 39.13], [-8.12, -9.15, 38.33], [-3.17, -6.76, 37.7], [-6.15, -7.54, 37.0], [-4.25, -9.15, 36.71], [-7.28, -9.9, 35.74], [-2.3, -7.54, 35.43], [-5.31, -8.28, 34.53], [-3.33, -9.84, 34.21], [-3.34, -6.69, 33.29], [-7.31, -8.31, 32.99], [-4.39, -9.07, 32.06], [-8.28, -10.63, 31.74], [-2.46, -7.48, 30.8], [-6.34, -9.03, 30.51], [-3.47, -9.78, 29.56], [-4.49, -7.47, 29.29], [-7.41, -8.25, 28.41], [-2.53, -5.9, 27.84], [-8.43, -10.63, 27.02], [-3.53, -8.28, 26.84], [-7.29, -7.69, 25.94], [-3.43, -6.73, 40.02], [-4.03, -2.94, 39.48], [-2.17, -4.54, 39.13], [-5.18, -5.24, 38.33], [-6.11, -2.85, 37.7], [-3.21, -3.63, 37.0], [-1.32, -5.24, 36.71], [-4.34, -5.99, 35.74], [-5.24, -3.63, 35.43], [-2.37, -4.37, 34.53], [-6.26, -5.93, 34.21], [-6.28, -2.78, 33.29], [-4.38, -4.4, 32.99], [-1.45, -5.17, 32.06], [-5.35, -6.72, 31.74], [-5.4, -3.57, 30.84], [-3.4, -5.13, 30.53], [-6.41, -5.86, 29.55], [-1.53, -3.55, 29.31], [-4.48, -4.31, 28.5], [-5.44, -1.99, 27.9], [-5.41, -6.59, 27.13], [-6.46, -4.29, 26.89], [-4.19, -4.39, 26.04]], "largest_force_eV_per_A": 0.077}, "notes_on_the_results": {"warnings": ["The joined cell has rearranged, moving an atom of Si in TiSi₂ by 1.5 Å, and another search could end elsewhere."]}, "run_times": ["structure search with the learned potential PET-MAD and D3 (216 atoms): 538 s on 16 vCPUs (AMD EPYC).", "r²SCAN+rVV10 potentials and edges of a bulk crystal in our DFT code (4 atoms): 7 s on 16 vCPUs (AMD EPYC).", "HSE06 band edges of a bulk crystal in our DFT code (4 atoms): 9 s on 16 vCPUs (AMD EPYC).", "r²SCAN+rVV10 relaxation of a slab in our DFT code (216 atoms): 3,784 s on 60 vCPUs (Intel Xeon).", "r²SCAN+rVV10 relaxation of a slab in our DFT code, 4 runs (72 to 216 atoms): 82 to 4,081 s each on 16 vCPUs (AMD EPYC).", "r²SCAN+rVV10 single point of a slab in our DFT code (216 atoms): 768 s on 60 vCPUs (Intel Xeon).", "r²SCAN+rVV10 single point of a slab in our DFT code, 2 runs (72 to 144 atoms): 27 to 376 s each on 16 vCPUs (AMD EPYC, Intel Xeon).", "r²SCAN+rVV10 relaxation of a slab in our DFT code, with no result as it stopped with an error, 2 runs: 1,133 to 1,473 s each on 16 vCPUs (AMD EPYC)."]}